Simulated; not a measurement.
{"material": "Pnma PdSi(011) on Fdd2 Sr₃P₄(010)", "family": "metals on semiconductors and insulators", "design": {"substrate": "Sr3P4", "film": "PdSi", "fit": 1}, "method": "One abrupt interface between two stoichiometric slabs in vacuum, at 0 K, with the film strained to the substrate. Each crystal was relaxed beforehand in r²SCAN+rVV10 in VASP. The learned potential PET-MAD ranked its faces and endings, and with D3 chose the arrangement, and but for a ferromagnet set the film's thinning and inner displacements and each slab's far face, which DFT holds as they are. r²SCAN+rVV10 in our DFT code (PAW, 480 eV, dipole correction) relaxed up to 6 Å on each side of the interface, and the same atoms of each slab alone, for up to three pairs of endings. The values are those of the pair with the highest work of separation less what its two cuts cost in the potential. Band edges are those of the unstrained bulk crystals in HSE06, plus any spin–orbit shift from r²SCAN in VASP, lined up by the atoms' potentials in each slab's middle, and followed to the interface along any field there.", "check_against_measurements": {"summary": "The barriers were compared with published measurements on 249 pairs, whatever face was measured and with a pair's two barriers related by its measured gap, and were 0.45 eV off for electrons and 0.53 for holes (root mean square), with the largest misses on wide gaps. Their differences between two substrates under one metal beat predicting none, though for electrons only narrowly without the gaps of over 5 eV, but those between two metals on one substrate didn't: they were 0.44 eV off against 0.38, though 70% of those measured at 0.2 eV or more had the right sign. The works were compared with those of 62 pairs, mostly from liquid drops on ceramics or glass and then raised by 28% (the median by which the solid metals' calculated surface energies exceed their liquids' measured surface tensions), and were 0.76 J/m² too high on average, most of all on nitrides, SiC and diamond, and their differences were worse than predicting none (1.04 against 0.54 J/m²). The dipole is unchecked. Where two metals' barriers were calculated to differ by 0.65 eV or more, the measured difference was typically a third of that, so a ranking of metals is the calculation's, and may not hold in real contacts. The 25 electron barriers that were calculated at 0.6 eV or less, with 1.5 eV or more for holes, were 0.5 eV too low on average. About a fifth of the library was added after this comparison: most of its magnets, ordered alloys and semimetals, every crystal of over 24 atoms, and those with Pr, Nd or a noble gas. Eleven electron barriers with those metals, seven of them Cr's, were then 0.77 eV off, or 0.43 without Cr on BN, which was 2.2 eV too low. Three more were stopped unfinished.", "properties": {"electron barrier": {"bar": "missed, with an error in a change of substrate of 0.63 eV, against a bar of 0.40 and 1.31 for predicting no change", "least_change_taken_as_resolved": "0.65 eV"}, "hole barrier": {"bar": "missed, with an error in a change of substrate of 0.80 eV, against a bar of 0.40 and 1.71 for predicting no change", "least_change_taken_as_resolved": "0.8 eV"}}, "failed": {"a barrier's change between two metals on one substrate": "an error of 0.44 eV, against a bar of 0.40 and 0.38 for predicting no change", "work of separation": "an error in a change of 1.04 J/m², against a bar of 0.45 and 0.54 for predicting no change"}}, "known_limit": "Against measurements of liquid metals on crystals with a gap, this method's works of separation did worse than predicting no change. They are those of ideal, clean faces, and can be many times the measured ones, above all on diamond, SiC and nitrides. Our DFT code often warns that a k-mesh, which is shifted off Γ, lacks the crystal's symmetry. For 107 bulk crystals with that warning, the HSE06 gaps were within 0.1 eV of VASP's. Its effect on the slabs is untested.", "warnings": ["Nothing tests whether the two crystals would react, or whether this interface could be grown. Other faces, endings or oxygen contents can give very different values."], "substrate": {"formula": "Sr3P4", "space_group": "Fdd2", "lattice_lengths_A": [14.271, 17.356, 5.837], "face": "(010)", "cells_in_the_ending": 1, "outer_planes_before_relaxing": "SrP, SrP₂ at 1.4 Å, SrP at 2.8 Å", "hse06_gap_eV": 1.5, "spin_orbit_coupling_included": true, "bare_ionisation_energy_eV": 3.78, "bare_electron_affinity_eV": 2.28}, "film": {"formula": "PdSi", "space_group": "Pnma", "lattice_lengths_A": [5.599, 3.411, 6.148], "face": "(011)", "cells_in_the_ending": 1, "outer_planes_before_relaxing": "Si₂, Pd₂ at 0.8 Å, Pd₂ at 1.1 Å, Si₂ at 1.9 Å", "bare_work_function_eV": 4.77}, "fit": "2 cells of PdSi(011) on 2 of Sr₃P₄(010), with [100] along [001], in 83.3 Å² and 148 atoms; the film is strained by +4.2% and +1.5% in the plane and −2.6% along its normal", "values": {"electron_barrier_eV": 0.98, "hole_barrier_eV": 0.53, "work_of_separation_J_per_m2": 1.24, "shortest_distance_across_A": 2.24, "interface_dipole_eV": 1.51}, "standard_errors": {}, "definitions": {"electron_barrier_eV": "The substrate's conduction edge less the Fermi level.", "hole_barrier_eV": "The Fermi level less the substrate's valence edge.", "work_of_separation_J_per_m2": "The energy to part the interface into two relaxed slabs, with the film still strained.", "shortest_distance_across_A": "The shortest distance between an atom of the substrate and one of the film.", "interface_dipole_eV": "How far joining raises the film's levels against the substrate's, from where a common vacuum level puts them."}, "search": ["the learned potential PET-MAD, with D3's dispersion, relaxed 32 placings, and has a work of separation of 1.25 J/m² for this one", "Sr₃P₄ ends, before relaxing and in one cell of its face, in SrP, SrP₂ at 1.4 Å, SrP at 2.8 Å", "PdSi ends, before relaxing and in one cell of its face, in Si₂, Pd₂ at 0.8 Å, Pd₂ at 1.1 Å, Si₂ at 1.9 Å"], "other_endings": [], "bonding": "shortest distance across 2.24 Å (Si–P, the film's atom first); contacts within 1.17 times their covalent radii and 0.7 Å of both atoms' shortest: Si–P 2.4 per nm² at 2.24–2.31 Å, Si–Sr 3.6 per nm² at 3.11–3.53 Å, Pd–Sr 6.0 per nm² at 3.11–3.78 Å", "structure": {"cell_A": [[5.837, 0.0, 0.0], [0.0, 14.271, 0.0], [0.0, 0.0, 50.4]], "symbols": "Sr P P Sr P P Sr Sr P P Sr P P Sr Sr P P Sr P P Sr Sr P P Sr P P Sr Sr P P Sr P P Sr Sr P P Sr P P Sr Sr P P Sr P P Sr Sr P P Sr P P Sr Sr P P Sr P P Sr Sr P P Sr P P Sr Sr P P Sr P P Sr Sr P P Sr P P Sr Si Si Pd Pd Pd Pd Si Si Si Si Pd Pd Pd Pd Si Si Si Si Pd Pd Pd Pd Si Si Si Si Pd Pd Pd Pd Si Si Si Si Pd Pd Pd Pd Si Si Si Si Pd Pd Pd Pd Si Si Si Si Pd Pd Pd Pd Si Si Si Si Pd Pd Pd Pd Si Si", "substrate_atoms": 84, "positions_from_the_learned_potential_A": [[5.72, 0.2, 7.03], [2.81, 1.28, 7.01], [1.48, 2.48, 8.32], [4.35, 3.48, 8.51], [1.49, 4.75, 8.22], [2.85, 5.84, 9.66], [5.8, 7.07, 9.77], [1.48, 3.55, 11.25], [4.33, 2.25, 11.35], [2.91, 1.15, 12.67], [5.82, 0.0, 12.69], [5.83, 5.98, 12.71], [1.4, 4.88, 14.02], [4.39, 3.6, 14.11], [2.93, 0.03, 15.61], [5.78, 1.31, 15.69], [4.37, 2.42, 17.01], [1.44, 3.57, 17.03], [4.37, 4.72, 17.05], [5.78, 5.83, 18.36], [2.93, 7.1, 18.44], [4.39, 3.54, 19.95], [1.4, 2.26, 20.03], [5.83, 1.15, 21.35], [2.9, 0.0, 21.37], [2.91, 5.98, 21.39], [4.32, 4.88, 22.7], [1.47, 3.6, 22.78], [0.01, 0.03, 24.29], [2.86, 1.31, 24.37], [1.45, 2.42, 25.69], [4.36, 3.57, 25.7], [1.45, 4.72, 25.72], [2.85, 5.8, 27.07], [0.02, 7.15, 27.15], [1.36, 3.57, 28.59], [4.38, 2.27, 28.72], [3.02, 1.2, 30.04], [0.19, 0.53, 30.95], [5.61, 6.14, 29.93], [0.84, 4.94, 31.42], [3.81, 3.82, 31.33], [2.8, 7.34, 7.03], [5.73, 8.42, 7.01], [4.39, 9.61, 8.32], [1.43, 10.61, 8.51], [4.41, 11.88, 8.22], [5.77, 12.97, 9.66], [2.89, 14.2, 9.77], [4.39, 10.68, 11.25], [1.41, 9.38, 11.35], [5.83, 8.29, 12.67], [2.9, 7.14, 12.69], [2.91, 13.12, 12.71], [4.32, 12.01, 14.02], [1.47, 10.74, 14.11], [0.01, 7.17, 15.61], [2.86, 8.44, 15.69], [1.45, 9.55, 17.01], [4.36, 10.7, 17.03], [1.45, 11.85, 17.05], [2.86, 12.96, 18.36], [0.01, 14.24, 18.44], [1.47, 10.67, 19.95], [4.32, 9.39, 20.03], [2.91, 8.29, 21.35], [5.82, 7.14, 21.37], [5.83, 13.12, 21.39], [1.4, 12.01, 22.7], [4.39, 10.74, 22.78], [2.93, 7.17, 24.29], [5.78, 8.44, 24.37], [4.37, 9.55, 25.69], [1.44, 10.7, 25.7], [4.37, 11.85, 25.72], [5.78, 12.96, 27.01], [2.92, 14.22, 27.18], [4.49, 10.68, 28.6], [1.52, 9.37, 28.78], [5.83, 8.4, 30.12], [2.81, 7.31, 30.61], [3.09, 13.28, 30.2], [4.73, 12.14, 31.17], [1.76, 10.89, 31.53], [2.4, 4.35, 43.39], [1.49, 7.91, 43.39], [3.38, 6.5, 42.73], [0.51, 10.07, 42.73], [3.31, 9.36, 42.45], [0.57, 5.79, 42.45], [4.48, 4.34, 41.95], [5.25, 7.91, 41.95], [2.36, 5.78, 40.69], [1.52, 9.35, 40.69], [3.43, 7.92, 39.98], [0.46, 4.35, 39.98], [3.41, 10.83, 39.74], [0.47, 7.26, 39.74], [4.42, 5.82, 38.99], [5.3, 9.39, 38.99], [2.37, 7.34, 37.87], [1.53, 3.78, 37.88], [3.39, 9.47, 37.15], [0.51, 5.9, 37.14], [3.4, 5.28, 36.85], [0.51, 8.82, 36.87], [4.47, 7.4, 36.11], [5.3, 3.82, 36.19], [2.37, 8.77, 34.89], [1.62, 5.3, 34.95], [3.52, 3.78, 34.45], [0.44, 7.41, 34.38], [3.53, 6.63, 34.02], [0.37, 10.21, 34.18], [4.37, 8.85, 33.2], [5.54, 5.31, 33.4], [2.4, 11.48, 43.39], [1.49, 0.78, 43.39], [3.38, 13.64, 42.73], [0.51, 2.93, 42.73], [3.31, 2.22, 42.45], [0.57, 12.93, 42.45], [4.48, 11.47, 41.95], [5.25, 0.78, 41.95], [2.36, 12.92, 40.69], [1.52, 2.21, 40.69], [3.43, 0.78, 39.98], [0.46, 11.49, 39.98], [3.41, 3.69, 39.74], [0.47, 0.12, 39.74], [4.42, 12.95, 38.99], [5.3, 2.25, 38.99], [2.36, 0.22, 37.88], [1.51, 10.91, 37.88], [3.41, 2.35, 37.14], [0.46, 13.04, 37.14], [3.35, 12.39, 36.91], [0.51, 1.68, 36.86], [4.43, 0.25, 36.18], [5.24, 10.95, 36.24], [2.33, 1.68, 34.92], [1.44, 12.34, 34.93], [3.39, 10.92, 34.49], [0.37, 0.19, 34.39], [3.31, 13.78, 34.19], [0.49, 3.08, 34.16], [4.41, 1.64, 33.46], [5.1, 12.34, 33.4]], "relaxed_positions_A": [[5.72, 0.2, 7.03], [2.81, 1.28, 7.01], [1.48, 2.48, 8.32], [4.35, 3.48, 8.51], [1.49, 4.75, 8.22], [2.85, 5.84, 9.66], [5.8, 7.07, 9.77], [1.48, 3.55, 11.25], [4.33, 2.25, 11.35], [2.91, 1.15, 12.67], [5.82, 0.0, 12.69], [5.83, 5.98, 12.71], [1.4, 4.88, 14.02], [4.39, 3.6, 14.11], [2.93, 0.03, 15.61], [5.78, 1.31, 15.69], [4.37, 2.42, 17.01], [1.44, 3.57, 17.03], [4.37, 4.72, 17.05], [5.78, 5.83, 18.36], [2.93, 7.1, 18.44], [4.39, 3.54, 19.95], [1.4, 2.26, 20.03], [5.83, 1.15, 21.35], [2.9, 0.0, 21.37], [2.91, 5.98, 21.39], [4.32, 4.88, 22.7], [1.47, 3.6, 22.78], [0.01, 0.03, 24.29], [2.86, 1.31, 24.37], [1.45, 2.42, 25.69], [4.36, 3.57, 25.7], [1.45, 4.72, 25.72], [2.85, 5.81, 27.08], [0.01, 7.15, 27.13], [1.38, 3.54, 28.57], [4.35, 2.29, 28.73], [3.01, 1.16, 30.07], [0.15, 0.46, 30.81], [5.6, 6.08, 29.93], [0.88, 4.92, 31.41], [3.83, 3.79, 31.33], [2.8, 7.34, 7.03], [5.73, 8.42, 7.01], [4.39, 9.61, 8.32], [1.43, 10.61, 8.51], [4.41, 11.88, 8.22], [5.77, 12.97, 9.66], [2.89, 14.2, 9.77], [4.39, 10.68, 11.25], [1.41, 9.38, 11.35], [5.83, 8.29, 12.67], [2.9, 7.14, 12.69], [2.91, 13.12, 12.71], [4.32, 12.01, 14.02], [1.47, 10.74, 14.11], [0.01, 7.17, 15.61], [2.86, 8.44, 15.69], [1.45, 9.55, 17.01], [4.36, 10.7, 17.03], [1.45, 11.85, 17.05], [2.86, 12.96, 18.36], [0.01, 14.24, 18.44], [1.47, 10.67, 19.95], [4.32, 9.39, 20.03], [2.91, 8.29, 21.35], [5.82, 7.14, 21.37], [5.83, 13.12, 21.39], [1.4, 12.01, 22.7], [4.39, 10.74, 22.78], [2.93, 7.17, 24.29], [5.78, 8.44, 24.37], [4.37, 9.55, 25.69], [1.44, 10.7, 25.7], [4.37, 11.85, 25.72], [5.8, 12.97, 27.01], [2.93, 14.22, 27.17], [4.47, 10.69, 28.58], [1.44, 9.4, 28.81], [5.76, 8.36, 30.12], [2.77, 7.26, 30.4], [3.07, 13.24, 30.17], [4.76, 12.09, 31.17], [1.8, 10.86, 31.52], [2.39, 4.36, 43.43], [1.48, 7.92, 43.43], [3.37, 6.51, 42.77], [0.5, 10.08, 42.77], [3.3, 9.37, 42.49], [0.56, 5.8, 42.49], [4.47, 4.35, 41.99], [5.24, 7.92, 41.99], [2.35, 5.79, 40.73], [1.51, 9.35, 40.73], [3.42, 7.93, 40.02], [0.45, 4.36, 40.02], [3.4, 10.84, 39.78], [0.46, 7.27, 39.78], [4.41, 5.83, 39.03], [5.29, 9.4, 39.03], [2.33, 7.35, 37.9], [1.56, 3.8, 37.91], [3.4, 9.45, 37.14], [0.49, 5.88, 37.13], [3.39, 5.3, 36.88], [0.51, 8.83, 36.91], [4.49, 7.41, 36.12], [5.26, 3.81, 36.22], [2.36, 8.76, 34.87], [1.65, 5.29, 34.94], [3.53, 3.78, 34.43], [0.45, 7.39, 34.38], [3.54, 6.65, 34.05], [0.34, 10.19, 34.2], [4.38, 8.82, 33.14], [5.56, 5.31, 33.38], [2.39, 11.49, 43.43], [1.48, 0.79, 43.43], [3.37, 13.65, 42.77], [0.5, 2.94, 42.77], [3.3, 2.23, 42.49], [0.56, 12.94, 42.49], [4.47, 11.48, 41.99], [5.24, 0.78, 41.99], [2.35, 12.92, 40.73], [1.51, 2.22, 40.73], [3.42, 0.79, 40.02], [0.45, 11.5, 40.02], [3.4, 3.7, 39.78], [0.46, 0.13, 39.78], [4.41, 12.96, 39.03], [5.29, 2.26, 39.03], [2.3, 0.22, 37.92], [1.54, 10.92, 37.91], [3.4, 2.32, 37.17], [0.44, 13.02, 37.13], [3.35, 12.42, 36.95], [0.5, 1.7, 36.89], [4.46, 0.25, 36.21], [5.23, 10.95, 36.26], [2.35, 1.69, 34.9], [1.43, 12.32, 34.88], [3.36, 10.91, 34.51], [0.39, 0.19, 34.38], [3.33, 13.77, 34.23], [0.48, 3.08, 34.19], [4.42, 1.61, 33.47], [5.07, 12.29, 33.38]], "largest_force_eV_per_A": 0.038}, "run_times": ["structure search with the learned potential PET-MAD and D3 (148 atoms): 263 s on 16 vCPUs (AMD EPYC).", "r²SCAN+rVV10 potentials and edges of a bulk crystal in our DFT code (14 atoms): 8 s on 16 vCPUs (AMD EPYC).", "HSE06 band edges of a bulk crystal in our DFT code (14 atoms): 17 s on 16 vCPUs (AMD EPYC).", "r²SCAN+rVV10 relaxation of a slab in our DFT code, 3 runs (64 to 148 atoms): 84 to 1,003 s each on 16 vCPUs (AMD EPYC).", "r²SCAN+rVV10 single point of a slab in our DFT code, 3 runs (64 to 148 atoms): 55 to 531 s each on 16 vCPUs (AMD EPYC, Intel Xeon)."]}